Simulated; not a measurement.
{"formula": "MnNbTe5", "space_group": "P2_1/m", "property": "magnetic ground state among collinear orders", "method": {"name": "r²SCAN+rVV10", "program": "dft", "known_error": "On metals of V to Ni other than oxides and halides in our tests, it told rightly whether a magnet has a net moment or is an antiferromagnet in 82 of 96, made strong magnets' net moments 14% too large on average, and gave moments to 13 of 22 that have no magnetic order. Its competing phases and elements may have used any of our builds. Put on one zero, their energies agreed within 0.13 meV per atom in nine of ten, but about one magnetic run in fifty ended in another state."}, "notes": ["The moments are spins alone, and a site's is that within a sphere whose radius is about 0.4 of its atom's shortest bond.", "A label such as Te1 counts that element's sites, in the structure's order.", "The values with spin–orbit coupling rest on a further run, with no atom moved and the spins started along c. All the others leave it out.", "The polarisation is averaged over about 0.1 eV.", "Moments that are too large can reverse the polarisation's sign, as they do in iron.", "In our tests, without rVV10, r²SCAN made most magnetic metals' net moments too large, a few by over half. A weak moment can be several times too large, and even a large one may not be real."], "caution": "Some of these results are doubtful; see the notes after them.", "structure": {"cell": {"a": 9.959, "b": 3.767, "c": 11.434, "beta": 114.51}, "sites": [["Mn", "2e", 0.0702, 0.25, 0.3907], ["Nb", "2e", 0.7668, 0.25, 0.8757], ["Te", "2e", 0.0204, 0.25, 0.1294], ["Te", "2e", 0.1416, 0.25, 0.6541], ["Te", "2e", 0.3266, 0.25, 0.9813], ["Te", "2e", 0.4642, 0.25, 0.2503], ["Te", "2e", 0.7264, 0.25, 0.6009]], "relaxed_in": "r²SCAN+rVV10", "starting_structure": "a guess, made by putting other elements into another crystal's structure, and relaxing or resizing it with learned potentials"}, "values": {"magnetic_order": "ferromagnetic", "kind_of_order_is_decided_in_this_method": false, "net_moment_μB_per_formula_unit": 3.89, "magnetisation_T": 0.23, "site_moments_μB": {"Mn": 3.89, "Nb": 0.13, "Te1": -0.03, "Te2": -0.12, "Te5": -0.13}, "spin_polarisation_at_fermi_level_percent": 51, "with_spin_orbit": {"sizes_of_spin_moments_μB": {"Mn": 3.89}, "net_spin_moment_μB_per_formula_unit": 3.85}, "without_it_on_the_same_k_points": {"sizes_of_spin_moments_μB": {"Mn": 3.89}, "net_spin_moment_μB_per_formula_unit": 3.85}, "list_of_orders": [{"order": "parallel spins", "energy_meV_per_magnetic_atom": 0}, {"order": "spins opposed in none of the Mn–Mn pairs at 3.77 Å, none at 3.83 Å, half at 8.09 Å and none at 8.64 Å", "energy_meV_per_magnetic_atom": 3.9}, {"order": "spins opposed in none of the Mn–Mn pairs at 3.77 Å, none at 3.83 Å, all at 8.09 Å and none at 8.64 Å", "energy_meV_per_magnetic_atom": 8.9}, {"order": "spins opposed in none of the Mn–Mn pairs at 3.77 Å, all at 3.83 Å, none at 8.09 Å and none at 8.64 Å", "energy_meV_per_magnetic_atom": 30}, {"order": "spins opposed in all of the Mn–Mn pairs at 3.77 Å, half at 3.83 Å, half at 8.09 Å and half at 8.64 Å", "energy_meV_per_magnetic_atom": 34}]}, "ground_state": {"method": "r²SCAN+rVV10", "program": "dft", "energy_above_hull_meV_per_atom": 12}, "notes_on_the_results": {"notes": ["By their coarse meshes of k-points, the list's energies can be several meV off.", "The magnetic order is undecided, since the lowest states are too close to rank with confidence. One of them has opposed spins and no net moment, and the values are for another.", "This is the lowest state found from ten collinear starts. The list's distances and energies, per Mn, are from rougher runs with fewer k-points, on the structure relaxed from parallel spins. With the two compared states relaxed and with the full k-points, the best other state of short period (spins opposed in none of the pairs at 3.77 Å, none at 3.83 Å, all at 8.09 Å and none at 8.64 Å) lies 6.7 meV per Mn higher. An order that turns over less often, as with two layers up and two down, or unevenly, as with one spin in four, lies closer to parallel spins, at +3.5 meV per Mn with the full k-points, but isn't counted as the best other state. The list leaves out further states, from +36 up.", "By our own fit to the orders' energies, the couplings compete. So a non-collinear order, which this search leaves out, may be lower."]}}